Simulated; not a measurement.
{"formula": "La2Au6Al3", "space_group": "R-3c", "property": "plasma frequency and Fermi velocity", "method": {"name": "r²SCAN", "program": "The DFT code and BoltzTraP2 26.3.1", "known_error": "In our tests on 28 metals, its plasma frequencies missed the measured ones by 13% in the median and were mostly too high, most of all in the magnets Fe and FeSn, at 1.7 and 2.6 times the measured."}, "notes": ["BoltzTraP2 interpolated the bands from 1024 irreducible k-points. The sums over the Fermi surface are at 300 K, without spin–orbit coupling. The plasma frequency is Drude's, unscreened. All electrons are taken to have one mean free path λ, which isn't calculated. Correlations that make electrons heavier are left out."], "values": {"plasma_frequency_eV": 2.43, "rms_fermi_velocity_1e5_m_per_s": 3.06, "resistivity_times_mean_free_path_1e-16_ohm_m2": 28.1, "lowest_plasma_frequency_eV": 2.26, "highest_plasma_frequency_eV": 2.76, "resistivity_times_mean_free_path_along_best_axis_1e-16_ohm_m2": 23.3, "resistivity_times_mean_free_path_along_worst_axis_1e-16_ohm_m2": 31.4}, "structure": {"cell": {"a": 8.443, "c": 21.639}, "sites": [["La", "12c", 0, 0, 0.0911], ["Au", "36f", 0.0158, 0.3692, 0.3488], ["Al", "18e", 0.1907, 0, 0.25]], "relaxed_in": "r²SCAN", "starting_structure": "a guess, made by putting other elements into another crystal's structure, and relaxing or resizing it with learned potentials"}, "ground_state": {"method": "r²SCAN", "program": "dft", "energy_above_hull_meV_per_atom": 0, "magnetic_order": "none"}, "notes_on_the_results": {"notes": ["The plasma frequency is 2.26 eV in the ab plane and 2.76 along c, with a root mean square of 2.43. On their own k-mesh, these sums have 0.49 states per eV and atom at the Fermi level.", "The resistivity times λ is 31.4 × 10⁻¹⁶ Ω m² in the ab plane and 23.3 along c, with a harmonic mean of 28.1."]}, "run_times": {"this_property": ["r²SCAN single point with band energies, 10 runs (22 atoms, 5×5×5 k-mesh): from 25 s (bands at 32 k-points) to 1.9 min (bands at 320 k-points) on 16 vCPUs (Intel Xeon), summing to 14 min.", "BoltzTraP2, band interpolation and Boltzmann transport, 5 runs (22 atoms): from 2 s (8 bands, 32 irreducible k-points) to 13 s (9 bands, 1,024 irreducible k-points) on 4 vCPUs (AMD EPYC), summing to 27 s.", "Together these used 3.7 vCPU-hours."]}}